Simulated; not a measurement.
{"formula": "La3Fe2Ge2N3", "space_group": "I4/mmm", "property": "Bader charges", "method": {"name": "r²SCAN, with Bader's analysis of the density", "program": "our DFT code", "known_error": "In our tests on over 100 crystals, our DFT code's and VASP's mean charges of an element differed by 0.01 e in the median, and by about 0.3 e at most, in perchlorates, where our DFT code's match a calculation with all the electrons."}, "notes": ["Sites are numbered by element in the order of the structure's list, and are given only where an element's atoms differ by 0.05 e or more.", "A Bader charge is not an oxidation state: in a salt it's usually smaller, and in an alloy it also counts how the atoms share the space.", "Our own script averages the atoms' charges, and gives any maximum of the density on a bond between two like atoms of a non-metal or metalloid to those atoms.", "Electrons between the atoms, as in an electride, count as an atom's unless the density has a maximum there.", "The remaining notes are on the crystal's structure and ground state.", "r²SCAN can give a metal moments that are too large, or that the real one lacks, and can choose the wrong order."], "caution": "The crystal's structure or ground state is in some doubt; see the notes after the results.", "values": {"mean_charges_e": {"La": 1.77, "Fe": 0.17, "Ge": -0.21, "N": -1.75}, "charges_of_unlike_sites_e": {"La1": 1.81, "La2": 1.75, "N1": -1.81, "N2": -1.72}, "mean_basin_volumes_Å3": {"La": 20.0, "Fe": 13.5, "Ge": 17.3, "N": 15.7}}, "structure": {"cell": {"a": 3.799, "c": 23.355}, "sites": [["La", "2a", 0, 0, 0], ["La", "4e", 0, 0, 0.3872], ["Fe", "4d", 0, 0.5, 0.25], ["Ge", "4e", 0, 0, 0.1868], ["N", "2b", 0, 0, 0.5], ["N", "4e", 0, 0, 0.1051]], "relaxed_in": "r²SCAN", "starting_structure": "a guess, made by putting other elements into another crystal's structure, and relaxing or resizing it with learned potentials"}, "ground_state": {"method": "r²SCAN", "program": "our DFT code", "energy_above_hull_meV_per_atom": 0, "magnetic_order": "ferromagnetic", "kind_of_order_is_decided_in_this_method": false}, "notes_on_the_results": {"notes": ["The remaining notes are on the crystal's structure and ground state.", "The magnetic order is undecided, since the lowest states are too close to rank with confidence."]}, "run_times": {"this_property": ["Our DFT code, r²SCAN single point with Bader charges (10 atoms, 784 k-points, spin-polarised): 33 s on 16 vCPUs (AMD EPYC)."]}}